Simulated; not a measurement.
{"property": "binding of a point defect to a dislocation", "host": "W", "host_structure": "bcc", "dislocation": "1/2⟨111⟩ 71° mixed dislocation", "burgers_vector": "1/2⟨111⟩, 2.73 Å long", "line": "⟨111⟩", "glide_plane": "{110}", "defect": "Ar in place of W", "series": ["Substitutes for W, and its vacancy, at the 1/2⟨111⟩ 71° mixed dislocation in W, by defect", "Ar in place of W at the dislocations of W, by dislocation", "Substitutional Ar at the 1/2⟨111⟩ 71° mixed dislocation in bcc elements, by host"], "definition": "The defect's energy in the perfect crystal less that at its best place found at the core, each over the same cell without it, so that a positive value means attraction. The defect is defined by the atoms added and removed, and may take any shape.", "cell": "A periodic cell of 609 atoms, 8.2 Å long along the line, has two straight dislocations of opposite sign. Each lies 22 Å from the nearest other, and the cell was strained to cancel its mean normal stresses across the line, which leaves shear stresses of up to 0.9 GPa. One dislocation takes the defect.", "method": "Plane-wave PAW DFT in our DFT code, at 0 K, with no vibrations or spin–orbit coupling. Every run has a cutoff of 330 eV (the middle of its fade, and below the program's default for many elements), with our DFT code's larger frozen core for W, and Gaussian smearing of 0.25 eV. PBEsol relaxed the structures, at its own lattice. The values in r²SCAN and RPBE are single points on those, scaled to each one's own volume. Each supercell's energy follows our DFT code's search for lower electronic states, magnetic ones included. The reference is a perfect supercell of 216 atoms with the same length along the line. Forces are under 0.02 eV/Å, with the atoms over 11 Å across the line from the defect held, on a 1×1×2 k-mesh that is shifted by a quarter step. Half-shifted meshes of 2×2×8 and 3×3×8 in the two cells, run from the same moments with no new search, change PBEsol's binding by -0.12 eV, which is added to each method's value. They also decide between places within 0.08 eV.", "search": "At the core the learned potential PET-MAD made 31 relaxations, from unlike sites and from random leaps. DFT relaxed 5 structures: the lowest of those and some sites picked for their strain or bonding. The perfect crystal was searched likewise, with 2 in DFT.", "known_errors": "This kind of calculation narrowly missed its check against measurements. r²SCAN gave 9 of 13 bindings within a factor of 1.5 (median error 18%), while H in Al, N in Fe, O in Ta and Ag in Al were 36 to 70% too weak. Differences between like cases had 13 of 16 signs right, but a median error of 53%, where 50% was allowed. That covers only the hosts Al, Fe, Ni, Cu, Ag, Ta and W. In a test with embedded-atom potentials, this cell bound a vacancy 9% more strongly in W and 9% more strongly in Fe than a cell over twice as wide. In 5 DFT repeats, a line at least half as long again changed the binding by 0.015 eV (3%) on average. In 11 random cases, a search twice as wide and from another seed changed none by over 0.03 eV (3%). On nine bindings in Al, Cu, Mo and W, eight of them in smaller cells, r²SCAN in VASP differed by 0.012 eV (2%) on average, and by at most 0.035 eV (9%). On 27 in Al, Nb and Ta it differed by 0.029 eV (4%) on average, and most for Fe, whose moments differed too: by 0.12 eV (14%) in Ta, and by 0.23 eV in Nb, where our DFT code found no binding. In 58 tests of r²SCAN, PBEsol and RPBE on small cells, these settings gave forces within 0.5% of those at 600 eV with the default cores.", "binding_energy_eV": {"PBEsol": 2.31, "r²SCAN": 2.77, "RPBE": 2.45}, "agreement": "All find attraction. They span 0.46 eV, or 18% of their mean size.", "by_place": {"about": "PBEsol's binding at each unlike place that it relaxed, on the relaxations' mesh, plus the finer meshes' change of the best place's binding. So the other rows can be 0.1 eV off.", "columns": ["x from the core's middle (Å)", "y", "the clean site's volume (% over the crystal's)", "nearest atoms", "binding (eV)"], "rows": [[-1.2, 1.8, 13.0, "6 W at 2.51–3.03 Å", 2.31], [0.0, 3.2, 9.2, "6 W at 2.55–3.15 Å", 1.97], [1.0, 0.2, -2.9, "7 W at 2.36–2.94 Å", 1.37], [0.0, -2.6, -5.1, "12 W at 2.53–3.14 Å", 0.21], [-16.2, 0.2, -0.1, "14 W at 2.72–3.23 Å", 0.02, "between the dislocations"]]}, "structures_in_PBEsol": {"about": "Of the main states. Atoms are given in Å from the guest, with z along the line, and at the core y normal to {110}. The crystal's nearest neighbours are 2.73 Å apart. A Löwdin charge depends on its basis, and suits only a comparison of the two places.", "clean_core": {"atoms_unlike_the_crystal's_by_common_neighbour_analysis_in_2.73_ang_of_line": {"other": 4}}, "at_the_core": {"ang_from_the_core's_middle": 2.1, "side": "away from the extra half-plane (stretched)", "clean_site's_Voronoi_volume_percent_over_the_crystal's": 13.0, "nearest_atoms": "6 W at 2.51–3.03 Å", "ang_off_its_site": 0.43, "host_atoms_that_moved_over_0.3_bonds": 0, "Lowdin_charge_e": 0.39, "moment_added_to_the_cell_muB": 0.0, "atoms": ["Ar 0.00 0.00 0.00", "W 0.00 -2.28 -1.06", "W 1.37 2.27 -0.56", "W -0.50 0.06 -2.76", "W 0.03 -2.30 1.69", "W -0.43 0.15 2.89", "W -1.60 2.34 1.09", "W -1.61 2.33 -1.67", "W -2.36 -2.13 0.83", "W 2.39 -2.26 -0.20", "W 3.00 0.14 1.40", "W -3.21 0.22 -0.86", "W 3.08 0.12 -1.34", "W 1.30 2.25 2.18", "W -2.37 -2.12 -1.91", "W -3.19 0.23 1.88"]}, "in_the_perfect_crystal": {"nearest_atoms": "14 W at 2.74–3.21 Å", "ang_off_its_site": 0.0, "host_atoms_that_moved_over_0.3_bonds": 0, "Lowdin_charge_e": 0.47, "moment_added_to_the_cell_muB": 0.0, "atoms": ["Ar 0.00 0.00 0.00", "W 2.59 0.00 0.92", "W 1.29 -2.24 -0.91", "W -2.59 0.00 -0.92", "W 1.30 2.24 -0.92", "W -1.30 2.24 0.92", "W -1.30 -2.24 0.92", "W 0.00 0.00 -2.77", "W 0.00 0.00 2.77", "W 1.30 -2.26 1.86", "W 2.61 0.00 -1.85", "W -1.31 2.26 -1.85", "W 1.31 2.26 1.85", "W -1.31 -2.26 -1.85", "W -2.62 0.00 1.85"]}}, "run_times": ["PBEsol relaxation of the host alone in the dipole's cell, with a search for lower electronic states, in our DFT code (609 atoms): 134 s on one H200.", "a search of a defect's sites and shapes, with the learned potential PET-MAD, 2 runs (216 to 609 atoms): 135 to 146 s each on 16 vCPUs (AMD EPYC).", "PBEsol relaxation of the defect in the dipole's cell, with a search for lower electronic states, in our DFT code, 5 runs (609 atoms): 123 to 125 s each on one H100.", "PBEsol single point of the host alone in the dipole's cell, on a finer mesh, in our DFT code (609 atoms): 82 s on one H100.", "PBEsol single point of the defect in the dipole's cell, on a finer mesh, in our DFT code (609 atoms): 87 s on one H100.", "r²SCAN single point of the defect in the dipole's cell, with a search for lower electronic states, in our DFT code (609 atoms): 188 s on one H100.", "r²SCAN single point of the host alone in the dipole's cell, with a search for lower electronic states, in our DFT code (609 atoms): 190 s on one H200.", "RPBE single point of the defect in the dipole's cell, with a search for lower electronic states, in our DFT code (609 atoms): 102 s on one H100.", "RPBE single point of the host alone in the dipole's cell, with a search for lower electronic states, in our DFT code (609 atoms): 99 s on one H100.", "PBEsol relaxation of the host alone in the perfect supercell, with a search for lower electronic states, in our DFT code (216 atoms): 1,036 s on 8 vCPUs (AMD EPYC).", "PBEsol relaxation of the defect in the perfect supercell, with a search for lower electronic states, in our DFT code, 2 runs (216 atoms): 21 to 22 s each on one H100.", "PBEsol single point of the host alone in the perfect supercell, on a finer mesh, in our DFT code (216 atoms): 25 s on one H200.", "PBEsol single point of the defect in the perfect supercell, on a finer mesh, in our DFT code (216 atoms): 24 s on one H100.", "r²SCAN single point of the defect in the perfect supercell, with a search for lower electronic states, in our DFT code (216 atoms): 28 s on one H100.", "r²SCAN single point of the host alone in the perfect supercell, with a search for lower electronic states, in our DFT code (216 atoms): 1,299 s on 8 vCPUs (AMD EPYC).", "RPBE single point of the defect in the perfect supercell, with a search for lower electronic states, in our DFT code (216 atoms): 18 s on one H100.", "RPBE single point of the host alone in the perfect supercell, with a search for lower electronic states, in our DFT code (216 atoms): 767 s on 8 vCPUs (AMD EPYC)."]}